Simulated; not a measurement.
{"material": "R-3c AlF₃(10-14) on R-3m SrCN₂(01-12)", "family": "junctions of semiconductors and insulators", "design": {"substrate": "SrCN2", "film": "AlF3", "fit": 1}, "method": "One abrupt interface between two stoichiometric slabs in vacuum, at 0 K, with the film strained to the substrate. Indices are on the axes of each space group's standard setting. Each crystal was relaxed beforehand in r²SCAN+rVV10 in VASP. The learned potential PET-MAD ranked its faces and endings, and with D3 chose the arrangement, and but for magnetic metals and some other magnets set the film's thinning and inner displacements and each slab's far face, which DFT holds as they are. r²SCAN+rVV10 in our DFT code (PAW, 480 eV, dipole correction) relaxed up to 6 Å on each side of the interface, and the same atoms of each slab alone, for up to three pairs of endings. The values are those of the pair with the highest work of separation less the cost of its two cuts, which is the potential's less what the bare slabs gain in DFT. Band edges are those of the unstrained bulk crystals in HSE06, plus any spin–orbit shift from r²SCAN in VASP, lined up by the atoms' potentials in each slab's middle, and followed to the interface along any field there.", "check_against_measurements": {"summary": "The valence offsets were compared with published measurements on 103 pairs, whatever face was measured, and the conduction offsets on 40, many of them derived from measured gaps. They were 0.91 and 0.93 eV off (root mean square). Half of the valence offsets were within 0.38 eV, but 19 missed by over 1 eV, and the worst by 3.9 eV. Sorted afterwards, those with a face that is said to be made neutral by a partly filled plane, or with a warning of a field, did no better than predicting no change, and those with a gap of over 6 eV were about 1.2 eV off. The work and the dipole are unchecked. About a fifth of the library was added after this comparison: most of its magnets, ordered alloys and semimetals, every crystal of over 24 atoms, and those with Pr, Nd or a noble gas.", "properties": {"valence offset": {"bar": "missed, with a mean error in a change of 0.92 eV, against a bar of 0.35 and 1.76 for predicting no change", "least_change_taken_as_resolved": "0.95 eV"}, "conduction offset": {"bar": "missed, with a mean error in a change of 0.70 eV, against a bar of 0.35 and 1.42 for predicting no change", "least_change_taken_as_resolved": "0.95 eV"}}}, "known_limit": "Our DFT code often warns that a k-mesh, which is shifted off Γ, lacks the crystal's symmetry. For 107 bulk crystals with that warning, the HSE06 gaps were within 0.1 eV of VASP's. Its effect on the slabs is untested.", "warnings": ["Nothing tests how far the two crystals would react in time, or whether this interface could be grown. Other faces, endings or oxygen contents can give very different values."], "caution": "Some of these results are doubtful; see the notes after them.", "substrate": {"formula": "SrCN2", "space_group": "R-3m", "lattice_lengths_A": [3.952, 3.952, 15.122], "face": "(01-12)", "cells_in_the_ending": 1, "outer_planes_before_relaxing": "N, SrC at 0.5 Å, N at 1.0 Å", "on_the_relaxed_bare_face": "each element's outermost atom lies at a depth of 0.0 Å for N, 0.4 Å for C and 0.4 Å for Sr", "hse06_gap_eV": 4.41, "r2scan_rvv10_gap_without_spin_orbit_coupling_eV": 3.46, "spin_orbit_coupling_included": true, "bare_ionisation_energy_eV": 5.08, "bare_electron_affinity_eV": 0.67}, "film": {"formula": "AlF3", "space_group": "R-3c", "lattice_lengths_A": [4.795, 4.795, 12.48], "face": "(10-14)", "cells_in_the_ending": 1, "outer_planes_before_relaxing": "F₂, Al₂F₂ at 1.0 Å, F₂ at 2.0 Å, F₂ at 2.5 Å", "on_the_relaxed_bare_face": "each element's outermost atom lies at a depth of 0.0 Å for F and 1.5 Å for Al", "note": "The lattice lengths are the unstrained crystal's, and the bare levels the strained film's.", "hse06_gap_eV": 10.75, "r2scan_rvv10_gap_without_spin_orbit_coupling_eV": 9.22, "spin_orbit_coupling_included": false, "bare_ionisation_energy_eV": 14.12, "bare_electron_affinity_eV": 3.37}, "fit": "2 cells of AlF₃(10-14) on 3 of SrCN₂(01-12), with [20-2-1] along [20-2-1], in 65.6 Å² and 200 atoms; the film is strained by +0.7% and −1.9% in the plane and −0.3% along its normal", "values": {"valence_offset_eV": -5.37, "conduction_offset_eV": 0.97, "work_of_separation_J_per_m2": 1.14, "shortest_distance_across_A": 1.93, "interface_dipole_eV": 3.67, "alignment": "straddling (type I), with the lower conduction edge in SrCN₂ and the higher valence edge in SrCN₂"}, "standard_errors": {}, "definitions": {"valence_offset_eV": "The film's valence edge less the substrate's.", "conduction_offset_eV": "The film's conduction edge less the substrate's.", "work_of_separation_J_per_m2": "The energy to part the interface into two relaxed slabs, with the film still strained.", "shortest_distance_across_A": "The shortest distance between an atom of the substrate and one of the film.", "interface_dipole_eV": "How far joining raises the film's levels against the substrate's, from where a common vacuum level puts them."}, "search": ["the learned potential PET-MAD, with D3's dispersion, relaxed 48 placings of 3 pairs of endings, and has a work of separation of 1.17 J/m² for this one", "SrCN₂ ends, before relaxing and in one cell of its face, in N, SrC at 0.5 Å, N at 1.0 Å", "AlF₃ ends, before relaxing and in one cell of its face, in F₂, Al₂F₂ at 1.0 Å, F₂ at 2.0 Å, F₂ at 2.5 Å"], "other_endings": ["in the same DFT with AlF₃ ending in F, F at 0.5 Å, Al₂F₂ at 1.5 Å, F₂ at 2.5 Å (the cut goes through a plane of F₂, and leaves it partly filled, with F), which ranks 0.06 J/m² behind: valence offset −5.42 eV, conduction offset +0.92 eV, dipole +3.59 eV and work of separation 1.08 J/m², with a bare ionisation energy of 14.09 eV for AlF₃ and Al–N nearest across (its joined cell's furthest atom, of F, moved 2.74 Å; less sure, for a rearranged joined cell and a rearranged bare slab)", "in the same DFT with AlF₃ ending in F₂, Al₂F₂ at 1.5 Å, F₂ at 2.5 Å, F₂ at 3.0 Å, which ranks 0.10 J/m² behind: valence offset −5.49 eV, conduction offset +0.85 eV, dipole +3.53 eV and work of separation 1.03 J/m², with a bare ionisation energy of 14.10 eV for AlF₃ and Al–N nearest across (its joined cell's furthest atom, of F, moved 2.62 Å; less sure, for a rearranged joined cell and a rearranged bare slab)"], "bonding": "shortest distance across 1.93 Å (Al–N, the film's atom first); contacts within 1.17 times their covalent radii and 0.7 Å of both atoms' shortest: Al–N 3.0 per nm² at 1.93–1.96 Å, F–Sr 7.6 per nm² at 2.32–2.74 Å", "structure": {"cell_A": [[3.952, 5.533, 0.0], [-7.904, 5.533, 0.0], [0.0, 0.0, 51.2]], "symbols": "N Sr C N N Sr C N N Sr C N N Sr C N N Sr C N N Sr C N N Sr C N N Sr C N N Sr C N N Sr C N N Sr C N N Sr C N N Sr C N N Sr C N N Sr C N N Sr C N N Sr C N N Sr C N F F Al Al F F F F F F Al Al F F F F F F Al Al F F F F F F Al Al F F F F F F Al Al F F F F F F Al Al F F F F F F Al Al F F F F F F Al Al F F F F F F Al Al F F F F F F Al Al F F F F F F Al Al F F F F F F Al Al F F F F F F Al Al F F F F F F Al Al F F F F F F Al Al F F F F F F Al Al F F F F", "substrate_atoms": 72, "positions_from_the_learned_potential_A": [[0.0, 7.83, 6.8], [-1.97, 9.38, 7.2], [-3.95, 6.67, 7.16], [-3.95, 5.49, 7.54], [-1.98, 9.29, 9.76], [-3.95, 10.93, 10.2], [-1.98, 8.16, 10.24], [-1.98, 7.03, 10.72], [-3.95, 5.19, 12.83], [-1.98, 6.83, 13.34], [-3.95, 9.6, 13.34], [-3.95, 8.48, 13.85], [-1.98, 6.6, 15.95], [-3.95, 8.24, 16.46], [-5.93, 5.48, 16.46], [-5.93, 4.35, 16.97], [0.0, 8.01, 19.01], [-1.99, 9.58, 19.68], [-3.99, 6.86, 19.54], [-3.99, 5.73, 20.0], [-5.92, 4.4, 22.5], [-3.68, 5.66, 22.62], [-2.01, 8.72, 22.33], [-2.03, 7.53, 22.04], [-3.95, 7.83, 6.8], [1.98, 3.84, 7.2], [0.0, 1.14, 7.16], [-3.95, 11.02, 7.54], [1.98, 3.76, 9.76], [0.0, 5.4, 10.2], [-5.93, 8.16, 10.24], [-5.93, 7.03, 10.72], [-3.95, 10.72, 12.83], [-5.93, 6.83, 13.34], [-0.0, 4.07, 13.34], [0.0, 2.94, 13.85], [-5.93, 6.6, 15.95], [-0.0, 2.71, 16.46], [1.98, 5.48, 16.46], [1.98, 4.35, 16.97], [-3.99, 8.0, 19.08], [2.01, 4.16, 19.65], [0.03, 1.4, 19.59], [0.03, 0.3, 20.14], [1.92, 4.22, 22.3], [0.24, 0.63, 22.73], [2.16, 3.27, 23.02], [-5.56, 7.76, 23.67], [0.0, 2.3, 6.8], [-1.97, 3.84, 7.2], [0.0, 6.67, 7.16], [0.0, 5.49, 7.54], [-1.98, 3.76, 9.76], [-3.95, 5.4, 10.2], [-1.98, 2.62, 10.24], [-1.98, 1.5, 10.72], [-0.0, 5.19, 12.83], [1.98, 6.83, 13.34], [-3.95, 4.07, 13.34], [-3.95, 2.94, 13.85], [1.98, 6.6, 15.95], [-0.0, 8.24, 16.46], [-1.98, 5.48, 16.46], [-1.98, 4.35, 16.97], [0.03, 2.52, 19.07], [-1.97, 4.13, 19.53], [0.01, 6.89, 19.5], [0.03, 5.77, 20.01], [-2.25, 3.44, 21.99], [0.13, 6.24, 22.55], [-1.99, 2.74, 22.94], [-1.75, 1.93, 23.86], [-0.84, 2.07, 44.4], [2.39, 3.94, 44.37], [1.64, 4.16, 42.92], [-0.42, 1.45, 42.93], [2.12, 5.88, 42.83], [1.05, 2.48, 42.82], [-7.35, 5.74, 42.06], [0.14, 4.66, 42.06], [2.61, 3.86, 41.46], [-1.04, 2.26, 41.47], [-2.48, 2.67, 40.51], [-0.46, 5.41, 40.5], [-5.87, 7.13, 40.48], [0.95, 6.5, 40.48], [0.46, 4.21, 39.54], [0.03, 0.38, 39.54], [-1.52, 2.34, 39.0], [-5.05, 8.96, 38.99], [1.4, 3.91, 38.02], [-0.58, 1.14, 38.02], [1.95, 5.6, 38.02], [0.84, 2.22, 38.02], [-7.54, 5.49, 37.03], [-0.04, 4.39, 37.03], [2.35, 3.59, 36.52], [-1.2, 1.92, 36.52], [-2.64, 2.41, 35.53], [-0.66, 5.18, 35.53], [-6.04, 6.87, 35.54], [0.76, 6.25, 35.53], [0.28, 4.0, 34.54], [-0.12, 0.13, 34.54], [-1.68, 2.09, 34.04], [-5.24, 8.73, 34.04], [1.24, 3.68, 33.05], [-0.74, 0.91, 33.05], [1.79, 5.37, 33.05], [0.68, 1.99, 33.05], [-3.75, 10.8, 32.06], [-0.2, 4.16, 32.06], [2.19, 3.36, 31.55], [-1.37, 1.7, 31.55], [-2.8, 2.18, 30.56], [-0.82, 4.95, 30.56], [-6.2, 6.64, 30.56], [0.6, 6.02, 30.56], [0.09, 3.77, 29.49], [3.64, 5.45, 29.61], [-1.86, 1.87, 29.04], [-5.39, 8.49, 29.04], [1.11, 3.4, 28.02], [-0.94, 0.67, 28.1], [1.6, 5.11, 28.04], [0.51, 1.72, 28.03], [-3.98, 10.42, 27.25], [-0.29, 3.89, 26.94], [2.01, 3.04, 26.45], [-1.5, 1.41, 26.54], [1.08, 7.52, 25.49], [-4.96, 7.31, 25.46], [-6.42, 6.2, 25.6], [0.51, 5.72, 25.47], [-1.38, 5.14, 24.04], [-4.28, 10.44, 24.63], [-4.79, 4.83, 44.4], [-1.56, 6.71, 44.37], [-2.31, 6.92, 42.92], [-4.37, 4.22, 42.93], [-1.83, 8.65, 42.83], [-2.91, 5.24, 42.82], [-3.4, 2.97, 42.06], [-3.82, 7.43, 42.06], [-1.34, 6.63, 41.46], [-4.99, 5.03, 41.47], [-6.44, 5.44, 40.51], [-4.42, 8.17, 40.5], [-1.92, 4.37, 40.48], [-3.0, 9.27, 40.48], [-3.49, 6.97, 39.54], [-3.93, 3.14, 39.54], [-5.47, 5.11, 39.0], [-1.1, 6.19, 38.99], [-2.55, 6.67, 38.02], [-4.53, 3.91, 38.02], [-2.0, 8.36, 38.02], [-3.11, 4.98, 38.02], [-3.59, 2.73, 37.03], [-3.99, 7.16, 37.03], [-1.6, 6.36, 36.52], [-5.16, 4.69, 36.52], [-6.59, 5.18, 35.53], [-4.61, 7.94, 35.53], [-2.08, 4.1, 35.54], [-3.19, 9.02, 35.53], [-3.67, 6.76, 34.54], [-4.07, 2.89, 34.54], [-5.63, 4.86, 34.04], [-1.28, 5.96, 34.04], [-2.72, 6.44, 33.05], [-4.69, 3.68, 33.05], [-2.17, 8.14, 33.05], [-3.27, 4.75, 33.05], [0.2, 8.03, 32.06], [-4.15, 6.93, 32.06], [-1.76, 6.13, 31.55], [-5.32, 4.46, 31.55], [-6.75, 4.95, 30.56], [-4.78, 7.71, 30.56], [-2.25, 3.87, 30.56], [-3.35, 8.79, 30.56], [-3.85, 6.5, 29.62], [-0.27, 8.19, 29.56], [-5.79, 4.63, 29.04], [-1.48, 5.73, 29.05], [-2.95, 6.25, 28.11], [-4.83, 3.41, 28.06], [-2.35, 7.93, 28.13], [-3.44, 4.53, 28.03], [0.07, 7.75, 27.06], [-4.4, 6.73, 27.17], [-1.93, 6.06, 26.62], [-5.49, 4.11, 26.52], [-3.09, 10.07, 25.8], [-1.07, 4.89, 25.72], [-2.38, 3.71, 25.74], [-3.44, 8.37, 25.54], [-4.01, 5.96, 24.89], [-0.31, 7.86, 24.5]], "relaxed_positions_A": [[0.0, 7.83, 6.8], [-1.97, 9.38, 7.2], [-3.95, 6.67, 7.16], [-3.95, 5.49, 7.54], [-1.98, 9.29, 9.76], [-3.95, 10.93, 10.2], [-1.98, 8.16, 10.24], [-1.98, 7.03, 10.72], [-3.95, 5.19, 12.83], [-1.98, 6.83, 13.34], [-3.95, 9.6, 13.34], [-3.95, 8.48, 13.85], [-1.98, 6.6, 15.95], [-3.95, 8.24, 16.46], [-5.93, 5.48, 16.46], [-5.93, 4.35, 16.97], [0.0, 8.01, 19.01], [-2.0, 9.55, 19.66], [-4.01, 6.84, 19.53], [-4.01, 5.7, 20.0], [-5.94, 4.41, 22.57], [-3.67, 5.64, 22.59], [-2.03, 8.73, 22.35], [-2.05, 7.55, 22.0], [-3.95, 7.83, 6.8], [1.98, 3.84, 7.2], [0.0, 1.14, 7.16], [-3.95, 11.02, 7.54], [1.98, 3.76, 9.76], [0.0, 5.4, 10.2], [-5.93, 8.16, 10.24], [-5.93, 7.03, 10.72], [-3.95, 10.72, 12.83], [-5.93, 6.83, 13.34], [0.0, 4.07, 13.34], [0.0, 2.94, 13.85], [-5.93, 6.6, 15.95], [0.0, 2.71, 16.46], [1.98, 5.48, 16.46], [1.98, 4.35, 16.97], [-4.01, 7.98, 19.07], [2.01, 4.15, 19.61], [0.03, 1.39, 19.59], [0.04, 0.28, 20.12], [1.91, 4.26, 22.29], [0.22, 0.65, 22.7], [2.14, 3.29, 22.99], [-5.55, 7.8, 23.66], [0.0, 2.3, 6.8], [-1.97, 3.84, 7.2], [0.0, 6.67, 7.16], [0.0, 5.49, 7.54], [-1.98, 3.76, 9.76], [-3.95, 5.4, 10.2], [-1.98, 2.62, 10.24], [-1.98, 1.5, 10.72], [0.0, 5.19, 12.83], [1.98, 6.83, 13.34], [-3.95, 4.07, 13.34], [-3.95, 2.94, 13.85], [1.98, 6.6, 15.95], [0.0, 8.24, 16.46], [-1.98, 5.48, 16.46], [-1.98, 4.35, 16.97], [0.03, 2.5, 19.08], [-1.98, 4.13, 19.5], [0.01, 6.88, 19.48], [0.02, 5.75, 19.98], [-2.26, 3.41, 21.96], [0.12, 6.28, 22.5], [-1.99, 2.74, 22.92], [-1.76, 1.94, 23.85], [-0.83, 2.06, 44.36], [2.4, 3.94, 44.34], [1.65, 4.16, 42.89], [-0.41, 1.45, 42.89], [2.13, 5.88, 42.8], [1.06, 2.48, 42.79], [-7.34, 5.74, 42.03], [0.15, 4.66, 42.03], [2.62, 3.86, 41.43], [-1.03, 2.26, 41.44], [-2.48, 2.67, 40.48], [-0.46, 5.41, 40.47], [-5.86, 7.13, 40.45], [0.96, 6.5, 40.44], [0.47, 4.21, 39.51], [0.03, 0.37, 39.51], [-1.51, 2.34, 38.97], [-5.04, 8.95, 38.96], [1.41, 3.91, 37.99], [-0.57, 1.14, 37.99], [1.96, 5.6, 37.99], [0.85, 2.22, 37.99], [-7.54, 5.49, 37.0], [-0.03, 4.39, 37.0], [2.36, 3.59, 36.49], [-1.19, 1.92, 36.49], [-2.63, 2.41, 35.5], [-0.65, 5.17, 35.5], [-6.03, 6.87, 35.5], [0.77, 6.25, 35.5], [0.29, 4.0, 34.51], [-0.11, 0.12, 34.51], [-1.67, 2.09, 34.01], [-5.23, 8.72, 34.0], [1.24, 3.68, 33.02], [-0.73, 0.91, 33.02], [1.79, 5.37, 33.02], [0.69, 1.99, 33.01], [-3.75, 10.8, 32.02], [-0.19, 4.16, 32.03], [2.2, 3.36, 31.52], [-1.36, 1.69, 31.52], [-2.79, 2.18, 30.53], [-0.82, 4.95, 30.53], [-6.19, 6.64, 30.53], [0.61, 6.02, 30.53], [0.11, 3.77, 29.48], [3.66, 5.45, 29.58], [-1.85, 1.86, 29.03], [-5.39, 8.49, 29.02], [1.12, 3.4, 27.99], [-0.92, 0.67, 28.07], [1.62, 5.11, 28.03], [0.52, 1.73, 28.02], [-3.94, 10.44, 27.21], [-0.28, 3.89, 26.92], [2.02, 3.04, 26.44], [-1.49, 1.41, 26.53], [1.09, 7.52, 25.48], [-4.94, 7.33, 25.43], [-6.4, 6.21, 25.57], [0.52, 5.72, 25.46], [-1.37, 5.15, 24.02], [-4.29, 10.48, 24.62], [-4.78, 4.83, 44.36], [-1.55, 6.71, 44.34], [-2.3, 6.92, 42.89], [-4.37, 4.22, 42.89], [-1.82, 8.65, 42.8], [-2.9, 5.24, 42.79], [-3.39, 2.97, 42.03], [-3.81, 7.43, 42.03], [-1.33, 6.63, 41.43], [-4.98, 5.03, 41.44], [-6.43, 5.44, 40.48], [-4.41, 8.17, 40.47], [-1.91, 4.37, 40.45], [-2.99, 9.26, 40.44], [-3.48, 6.97, 39.51], [-3.92, 3.14, 39.51], [-5.47, 5.11, 38.97], [-1.09, 6.19, 38.96], [-2.55, 6.67, 37.99], [-4.52, 3.91, 37.99], [-1.99, 8.36, 37.99], [-3.1, 4.98, 37.99], [-3.58, 2.73, 37.0], [-3.98, 7.16, 37.0], [-1.59, 6.36, 36.49], [-5.15, 4.69, 36.49], [-6.58, 5.17, 35.5], [-4.6, 7.94, 35.5], [-2.08, 4.1, 35.5], [-3.18, 9.02, 35.5], [-3.66, 6.76, 34.51], [-4.06, 2.89, 34.51], [-5.62, 4.86, 34.01], [-1.28, 5.96, 34.0], [-2.71, 6.44, 33.02], [-4.69, 3.68, 33.02], [-2.16, 8.14, 33.02], [-3.26, 4.75, 33.01], [0.21, 8.03, 32.02], [-4.14, 6.93, 32.03], [-1.75, 6.13, 31.52], [-5.31, 4.46, 31.52], [-6.74, 4.95, 30.53], [-4.77, 7.71, 30.53], [-2.24, 3.87, 30.53], [-3.35, 8.79, 30.53], [-3.84, 6.5, 29.6], [-0.26, 8.19, 29.54], [-5.77, 4.63, 29.03], [-1.48, 5.73, 29.04], [-2.94, 6.25, 28.08], [-4.82, 3.41, 28.03], [-2.34, 7.93, 28.11], [-3.44, 4.54, 28.01], [0.1, 7.77, 27.05], [-4.38, 6.74, 27.15], [-1.91, 6.05, 26.6], [-5.48, 4.12, 26.5], [-3.07, 10.09, 25.75], [-1.05, 4.88, 25.68], [-2.37, 3.71, 25.73], [-3.43, 8.39, 25.51], [-3.98, 5.98, 24.86], [-0.32, 7.85, 24.51]], "largest_force_eV_per_A": 0.104}, "notes_on_the_results": {"warnings": ["The joined cell has rearranged, moving an atom of N in SrCN₂ by 1.3 Å and an atom of F in AlF₃ by 2.2 Å, and another search could end elsewhere."]}, "run_times": ["structure search with the learned potential PET-MAD and D3 (200 atoms): 1,176 s on 16 vCPUs (AMD EPYC).", "r²SCAN+rVV10 potentials and edges of a bulk crystal in our DFT code, 2 runs (4 to 8 atoms): 8 to 9 s each on 16 vCPUs (AMD EPYC).", "HSE06 band edges of a bulk crystal in our DFT code, 2 runs (4 to 8 atoms): 6 to 10 s each on 16 vCPUs (AMD EPYC, Intel Xeon).", "r²SCAN+rVV10 relaxation of a slab in our DFT code, 7 runs (72 to 200 atoms): 74 to 2,135 s each on 16 vCPUs (AMD EPYC).", "r²SCAN+rVV10 single point of a slab in our DFT code, 7 runs (72 to 200 atoms): 21 to 203 s each on 16 vCPUs (AMD EPYC)."]}